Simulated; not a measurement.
{"material": "F-43m Li₂AgSb(100) on Fm-3m CaS(100)", "family": "junctions of semiconductors and insulators", "design": {"substrate": "CaS", "film": "Li2AgSb", "fit": 1}, "method": "One abrupt interface between two stoichiometric slabs in vacuum, at 0 K, with the film strained to the substrate. Indices are on the axes of each space group's standard setting. Each crystal was relaxed beforehand in r²SCAN+rVV10 in VASP. The learned potential PET-MAD ranked its faces and endings, and with D3 chose the arrangement, and but for magnetic metals and some other magnets set the film's thinning and inner displacements and each slab's far face, which DFT holds as they are. r²SCAN+rVV10 in our DFT code (PAW, 480 eV, dipole correction) relaxed up to 6 Å on each side of the interface, and the same atoms of each slab alone, for up to three pairs of endings. The values are those of the pair with the highest work of separation less the cost of its two cuts, which is the potential's less what the bare slabs gain in DFT. Band edges are those of the unstrained bulk crystals in HSE06, plus any spin–orbit shift, lined up by the atoms' potentials in each slab's middle, and followed to the interface along any field there. The spin–orbit shifts of Li₂AgSb are from r²SCAN in VASP.", "check_against_measurements": {"summary": "The valence offsets were compared with published measurements on 103 pairs, whatever face was measured, and the conduction offsets on 40, many of them derived from measured gaps. They were 0.91 and 0.93 eV off (root mean square). Half of the valence offsets were within 0.38 eV, but 19 missed by over 1 eV, and the worst by 3.9 eV. Sorted afterwards, those with a face that is said to be made neutral by a partly filled plane, or with a warning of a field, did no better than predicting no change, and those with a gap of over 6 eV were about 1.2 eV off. The work and the dipole are unchecked. About a fifth of the library was added after this comparison: most of its magnets, ordered alloys and semimetals, every crystal of over 24 atoms, and those with Pr, Nd or a noble gas.", "properties": {"valence offset": {"bar": "missed, with a mean error in a change of 0.92 eV, against a bar of 0.35 and 1.76 for predicting no change", "least_change_taken_as_resolved": "0.95 eV"}, "conduction offset": {"bar": "missed, with a mean error in a change of 0.70 eV, against a bar of 0.35 and 1.42 for predicting no change", "least_change_taken_as_resolved": "0.95 eV"}}}, "known_limit": "Our DFT code often warns that a k-mesh, which is shifted off Γ, lacks the crystal's symmetry. For 107 bulk crystals with that warning, the HSE06 gaps were within 0.1 eV of VASP's. Its effect on the slabs is untested.", "warnings": ["Nothing tests how far the two crystals would react in time, or whether this interface could be grown. Other faces, endings or oxygen contents can give very different values."], "caution": "Some of these results are doubtful; see the notes after them.", "substrate": {"formula": "CaS", "space_group": "Fm-3m", "lattice_lengths_A": [5.684, 5.684, 5.684], "face": "(100)", "cells_in_the_ending": 1, "outer_planes_before_relaxing": "CaS, CaS at 2.8 Å", "on_the_relaxed_bare_face": "each element's outermost atom lies at a depth of 0.0 Å for S and 0.1 Å for Ca", "hse06_gap_eV": 3.39, "r2scan_rvv10_gap_without_spin_orbit_coupling_eV": 2.75, "spin_orbit_coupling_included": false, "bare_ionisation_energy_eV": 5.33, "bare_electron_affinity_eV": 1.94}, "film": {"formula": "Li2AgSb", "space_group": "F-43m", "lattice_lengths_A": [6.583, 6.583, 6.583], "face": "(100)", "cells_in_the_ending": 2, "outer_planes_before_relaxing": "LiAg, Li₂Sb₂ at 1.6 Å", "on_the_relaxed_bare_face": "each element's outermost atom lies at a depth of 0.0 Å for Li, 0.6 Å for Ag and 1.5 Å for Sb", "note": "The lattice lengths are the unstrained crystal's, and the bare levels the strained film's.", "hse06_gap_eV": 0.67, "r2scan_rvv10_gap_without_spin_orbit_coupling_eV": 0.7, "spin_orbit_coupling_included": true, "bare_ionisation_energy_eV": 2.7, "bare_electron_affinity_eV": 2.03}, "fit": "4 cells of Li₂AgSb(100) on 5 of CaS(100), with [01-1] along [01-3], in 80.8 Å² and 182 atoms; the film is strained by −3.5% and −3.5% in the plane and +5.5% along its normal", "values": {"valence_offset_eV": 3.26, "conduction_offset_eV": 0.53, "work_of_separation_J_per_m2": 0.83, "shortest_distance_across_A": 2.3, "interface_dipole_eV": 0.61, "alignment": "staggered (type II), with the lower conduction edge in CaS and the higher valence edge in Li₂AgSb"}, "standard_errors": {"valence_offset_eV": 0.2, "conduction_offset_eV": 0.2, "interface_dipole_eV": 0.2}, "definitions": {"valence_offset_eV": "The film's valence edge less the substrate's.", "conduction_offset_eV": "The film's conduction edge less the substrate's.", "work_of_separation_J_per_m2": "The energy to part the interface into two relaxed slabs, with the film still strained.", "shortest_distance_across_A": "The shortest distance between an atom of the substrate and one of the film.", "interface_dipole_eV": "How far joining raises the film's levels against the substrate's, from where a common vacuum level puts them.", "standard_errors": "Rough allowances for tied endings, a field in a slab, charge in r²SCAN's bands or a semimetal's gap on the k-mesh. They aren't statistical, and leave out the method's own error."}, "search": ["the learned potential PET-MAD, with D3's dispersion, relaxed 32 placings, and has a work of separation of 0.88 J/m² for this one", "CaS ends, before relaxing and in one cell of its face, in CaS, CaS at 2.8 Å", "Li₂AgSb(100) is made neutral by a partly filled outer plane, and ends, before relaxing and in 2 cells of its face, in LiAg, Li₂Sb₂ at 1.6 Å"], "other_endings": [], "bonding": "shortest distance across 2.30 Å (Li–S, the film's atom first); contacts within 1.17 times their covalent radii and 0.7 Å of both atoms' shortest: Li–S 5.0 per nm² at 2.30–2.48 Å, Ag–S 1.2 per nm² at 2.48 Å, Ag–Ca 1.2 per nm² at 3.29 Å, Sb–Ca 2.5 per nm² at 3.43–3.48 Å", "structure": {"cell_A": [[4.019, 8.039, 0.0], [-8.039, 4.019, 0.0], [0.0, 0.0, 56.0]], "symbols": "Ca S Ca S Ca S Ca S Ca S Ca S Ca S Ca S Ca S Ca S Ca S Ca S Ca S Ca S Ca S Ca S Ca S Ca S Ca S Ca S Ca S Ca S Ca S Ca S Ca S Ca S Ca S Ca S Ca S Ca S Ca S Ca S Ca S Ca S Ca S Li Ag Li Sb Li Sb Li Ag Li Ag Li Sb Li Sb Li Ag Li Ag Li Sb Li Sb Li Ag Li Ag Li Sb Li Sb Li Ag Li Ag Li Sb Li Sb Li Ag Li Ag Li Sb Li Sb Li Li Ag Ag Li Sb Li Sb Li Ag Li Ag Li Sb Li Sb Li Ag Li Ag Li Sb Li Sb Li Ag Li Ag Li Sb Li Sb Li Ag Li Ag Li Sb Li Sb Li Ag Li Ag Li Sb Li Sb Li Ag Li Ag Li Sb Li Sb Li Li Ag Ag Li Sb Li Sb Li Ag", "substrate_atoms": 70, "positions_from_the_learned_potential_A": [[-4.02, 4.02, 6.61], [-2.01, 6.03, 6.53], [-2.01, 6.03, 9.37], [-4.02, 4.02, 9.4], [-4.02, 4.02, 12.22], [-2.01, 6.03, 12.22], [-2.01, 6.03, 15.07], [-4.02, 4.02, 15.07], [-4.02, 4.02, 17.91], [-2.01, 6.03, 17.91], [-2.03, 6.04, 20.69], [-4.02, 3.99, 20.76], [-3.99, 3.95, 23.58], [-2.03, 6.0, 23.45], [-4.02, 8.04, 6.61], [-2.01, 10.05, 6.53], [-2.01, 10.05, 9.37], [-4.02, 8.04, 9.4], [-4.02, 8.04, 12.22], [-2.01, 10.05, 12.22], [-2.01, 10.05, 15.07], [-4.02, 8.04, 15.07], [-4.02, 8.04, 17.91], [-2.01, 10.05, 17.91], [-2.01, 10.04, 20.76], [-4.02, 8.07, 20.81], [-4.03, 8.07, 23.7], [-2.03, 10.06, 23.74], [-4.02, 12.06, 6.61], [-6.03, 6.03, 6.53], [-6.03, 6.03, 9.37], [-4.02, 12.06, 9.4], [0.0, 0.0, 12.22], [-6.03, 6.03, 12.22], [-6.03, 6.03, 15.07], [0.0, 0.0, 15.07], [0.0, 0.0, 17.91], [-6.03, 6.03, 17.91], [-5.99, 6.03, 20.71], [-8.02, 4.01, 20.76], [-7.98, 4.09, 23.55], [-5.97, 6.05, 23.52], [0.0, 4.02, 6.61], [2.01, 6.03, 6.53], [2.01, 6.03, 9.37], [0.0, 4.02, 9.4], [0.0, 4.02, 12.22], [2.01, 6.03, 12.22], [2.01, 6.03, 15.07], [0.0, 4.02, 15.07], [0.0, 4.02, 17.91], [2.01, 6.03, 17.91], [2.01, 6.05, 20.74], [0.01, 4.02, 20.71], [0.01, 4.0, 23.4], [1.95, 6.07, 23.67], [0.0, 8.04, 6.61], [-2.01, 2.01, 6.53], [-2.01, 2.01, 9.37], [0.0, 8.04, 9.4], [0.0, 8.04, 12.22], [-2.01, 2.01, 12.22], [-2.01, 2.01, 15.07], [0.0, 8.04, 15.07], [0.0, 8.04, 17.91], [-2.01, 2.01, 17.91], [-2.02, 1.99, 20.7], [-0.01, 8.04, 20.8], [-0.06, 8.04, 23.69], [-1.97, 1.99, 23.51], [-2.23, 5.06, 49.47], [-5.23, 4.06, 48.89], [-4.26, 6.29, 47.83], [0.59, 1.19, 48.07], [-2.21, 9.87, 47.84], [-3.03, 2.91, 48.07], [-1.22, 2.05, 46.08], [-0.22, 9.08, 46.17], [-5.24, 4.06, 46.26], [-2.23, 5.06, 46.33], [-3.25, 3.1, 44.52], [-2.24, 10.11, 44.5], [-7.24, 5.02, 44.52], [-4.22, 6.05, 44.5], [-2.23, 5.07, 42.79], [-5.24, 4.06, 42.79], [-0.22, 9.08, 42.79], [-1.22, 2.05, 42.79], [-4.24, 6.07, 41.06], [-7.25, 5.07, 41.06], [-2.23, 10.09, 41.06], [-3.23, 3.06, 41.06], [-1.22, 2.05, 39.32], [-0.22, 9.08, 39.32], [-5.24, 4.06, 39.32], [-2.23, 5.07, 39.32], [-3.23, 3.06, 37.58], [-2.23, 10.09, 37.58], [-7.25, 5.07, 37.58], [-4.24, 6.07, 37.58], [-2.23, 5.07, 35.85], [-5.24, 4.06, 35.85], [-0.22, 9.08, 35.85], [-1.22, 2.05, 35.85], [-4.24, 6.07, 34.11], [-7.25, 5.07, 34.11], [-2.23, 10.09, 34.11], [-3.23, 3.06, 34.11], [-1.22, 2.05, 32.37], [-0.22, 9.08, 32.37], [-5.24, 4.06, 32.37], [-2.23, 5.07, 32.37], [-3.2, 3.52, 30.32], [-2.2, 10.18, 30.75], [-7.41, 5.0, 30.66], [-4.23, 6.11, 30.68], [-1.03, 4.52, 28.02], [-0.29, 9.34, 29.02], [-5.53, 4.17, 28.89], [-1.38, 2.09, 28.99], [-3.59, 5.97, 27.99], [0.41, 0.94, 27.11], [-1.85, 9.97, 26.26], [-3.5, 3.31, 27.13], [-5.63, 5.99, 25.84], [-2.16, 5.34, 25.85], [-4.24, 11.09, 49.47], [0.8, 6.07, 48.89], [1.77, 8.3, 47.83], [-1.42, 7.22, 48.07], [-0.2, 3.84, 47.84], [-5.04, 8.94, 48.07], [-3.23, 8.08, 46.08], [-6.25, 7.07, 46.17], [0.79, 6.07, 46.26], [-4.24, 11.09, 46.33], [-5.26, 9.13, 44.52], [-0.23, 4.08, 44.5], [-1.21, 7.03, 44.52], [1.8, 8.06, 44.5], [-4.24, 11.09, 42.79], [0.79, 6.07, 42.79], [-6.25, 7.08, 42.79], [-3.23, 8.08, 42.79], [1.79, 8.08, 41.06], [-1.22, 7.08, 41.06], [-0.22, 4.06, 41.06], [-5.24, 9.08, 41.06], [-3.23, 8.08, 39.32], [-6.25, 7.08, 39.32], [0.79, 6.07, 39.32], [-4.24, 11.09, 39.32], [-5.24, 9.08, 37.58], [-0.22, 4.06, 37.58], [-1.22, 7.08, 37.58], [1.79, 8.08, 37.58], [-4.24, 11.09, 35.85], [0.79, 6.07, 35.85], [-6.25, 7.08, 35.85], [-3.23, 8.08, 35.85], [1.79, 8.08, 34.11], [-1.22, 7.08, 34.11], [-0.22, 4.06, 34.11], [-5.24, 9.08, 34.11], [-3.23, 8.08, 32.37], [-6.25, 7.08, 32.37], [0.79, 6.07, 32.37], [-4.24, 11.09, 32.37], [-5.18, 8.94, 30.65], [-0.22, 4.06, 30.66], [-1.09, 6.82, 30.33], [1.78, 8.0, 30.62], [-4.12, 10.8, 28.8], [-6.48, 6.9, 28.86], [1.15, 5.85, 28.78], [-2.96, 8.23, 29.04], [1.69, 8.22, 27.58], [-0.85, 7.3, 27.21], [-1.57, 2.2, 25.79], [-4.98, 8.3, 27.13], [1.03, 5.72, 25.95], [-4.57, 10.71, 26.17]], "relaxed_positions_A": [[-4.02, 4.02, 6.61], [-2.01, 6.03, 6.53], [-2.01, 6.03, 9.37], [-4.02, 4.02, 9.4], [-4.02, 4.02, 12.22], [-2.01, 6.03, 12.22], [-2.01, 6.03, 15.07], [-4.02, 4.02, 15.07], [-4.02, 4.02, 17.91], [-2.01, 6.03, 17.91], [-2.04, 6.0, 20.69], [-4.03, 3.96, 20.73], [-4.01, 3.92, 23.58], [-2.05, 5.95, 23.4], [-4.02, 8.04, 6.61], [-2.01, 10.05, 6.53], [-2.01, 10.05, 9.37], [-4.02, 8.04, 9.4], [-4.02, 8.04, 12.22], [-2.01, 10.05, 12.22], [-2.01, 10.05, 15.07], [-4.02, 8.04, 15.07], [-4.02, 8.04, 17.91], [-2.01, 10.05, 17.91], [-2.03, 10.01, 20.77], [-4.04, 8.03, 20.77], [-4.08, 8.03, 23.69], [-2.04, 9.99, 23.66], [-4.02, 12.06, 6.61], [-6.03, 6.03, 6.53], [-6.03, 6.03, 9.37], [-4.02, 12.06, 9.4], [0.0, 0.0, 12.22], [-6.03, 6.03, 12.22], [-6.03, 6.03, 15.07], [0.0, 0.0, 15.07], [0.0, 0.0, 17.91], [-6.03, 6.03, 17.91], [-6.01, 5.99, 20.74], [-8.04, 3.99, 20.77], [-8.03, 4.0, 23.65], [-5.99, 5.97, 23.55], [0.0, 4.02, 6.61], [2.01, 6.03, 6.53], [2.01, 6.03, 9.37], [0.0, 4.02, 9.4], [0.0, 4.02, 12.22], [2.01, 6.03, 12.22], [2.01, 6.03, 15.07], [0.0, 4.02, 15.07], [0.0, 4.02, 17.91], [2.01, 6.03, 17.91], [1.99, 6.02, 20.75], [-0.0, 3.98, 20.71], [-0.01, 3.93, 23.46], [1.9, 6.01, 23.57], [0.0, 8.04, 6.61], [-2.01, 2.01, 6.53], [-2.01, 2.01, 9.37], [0.0, 8.04, 9.4], [0.0, 8.04, 12.22], [-2.01, 2.01, 12.22], [-2.01, 2.01, 15.07], [0.0, 8.04, 15.07], [0.0, 8.04, 17.91], [-2.01, 2.01, 17.91], [-2.02, 1.96, 20.72], [-0.03, 8.01, 20.75], [-0.1, 7.96, 23.6], [-2.01, 1.92, 23.51], [-2.22, 5.18, 49.61], [-5.22, 4.18, 49.03], [-4.25, 6.41, 47.97], [0.6, 1.3, 48.21], [-2.2, 9.99, 47.98], [-3.02, 3.02, 48.21], [-1.21, 2.17, 46.22], [-0.21, 9.2, 46.31], [-5.23, 4.18, 46.4], [-2.22, 5.18, 46.47], [-3.24, 3.21, 44.66], [-2.23, 10.23, 44.64], [-7.23, 5.14, 44.66], [-4.21, 6.17, 44.64], [-2.22, 5.18, 42.93], [-5.23, 4.18, 42.93], [-0.21, 9.2, 42.93], [-1.21, 2.17, 42.93], [-4.23, 6.19, 41.2], [-7.24, 5.18, 41.2], [-2.22, 10.21, 41.2], [-3.22, 3.17, 41.2], [-1.21, 2.17, 39.46], [-0.21, 9.2, 39.46], [-5.23, 4.18, 39.46], [-2.22, 5.18, 39.46], [-3.22, 3.17, 37.72], [-2.22, 10.21, 37.72], [-7.24, 5.18, 37.72], [-4.23, 6.19, 37.72], [-2.22, 5.18, 35.99], [-5.23, 4.18, 35.99], [-0.21, 9.2, 35.99], [-1.21, 2.17, 35.99], [-4.23, 6.19, 34.25], [-7.24, 5.18, 34.25], [-2.22, 10.21, 34.25], [-3.22, 3.17, 34.25], [-1.21, 2.17, 32.51], [-0.21, 9.2, 32.51], [-5.23, 4.18, 32.51], [-2.22, 5.18, 32.51], [-3.22, 3.64, 30.41], [-2.16, 10.29, 30.83], [-7.22, 5.19, 30.95], [-4.22, 6.25, 30.76], [-0.98, 4.39, 27.9], [-0.31, 9.52, 28.95], [-5.56, 4.31, 28.94], [-1.22, 2.09, 29.31], [-3.48, 6.1, 28.13], [0.3, 1.22, 27.16], [-1.65, 9.8, 26.1], [-3.67, 3.55, 27.02], [-5.46, 5.74, 25.93], [-2.28, 5.56, 25.84], [-4.23, 11.21, 49.61], [0.81, 6.19, 49.03], [1.78, 8.42, 47.97], [-1.41, 7.33, 48.21], [-0.19, 3.96, 47.98], [-5.03, 9.05, 48.21], [-3.22, 8.2, 46.22], [-6.24, 7.19, 46.31], [0.8, 6.19, 46.4], [-4.23, 11.21, 46.47], [-5.25, 9.24, 44.66], [-0.22, 4.2, 44.64], [-1.2, 7.15, 44.66], [1.81, 8.18, 44.64], [-4.23, 11.21, 42.93], [0.8, 6.19, 42.93], [-6.24, 7.19, 42.93], [-3.22, 8.2, 42.93], [1.8, 8.2, 41.2], [-1.21, 7.19, 41.2], [-0.21, 4.18, 41.2], [-5.23, 9.2, 41.2], [-3.22, 8.2, 39.46], [-6.24, 7.19, 39.46], [0.8, 6.19, 39.46], [-4.23, 11.21, 39.46], [-5.23, 9.2, 37.72], [-0.21, 4.18, 37.72], [-1.21, 7.19, 37.72], [1.8, 8.2, 37.72], [-4.23, 11.21, 35.99], [0.8, 6.19, 35.99], [-6.24, 7.19, 35.99], [-3.22, 8.2, 35.99], [1.8, 8.2, 34.25], [-1.21, 7.19, 34.25], [-0.21, 4.18, 34.25], [-5.23, 9.2, 34.25], [-3.22, 8.2, 32.51], [-6.24, 7.19, 32.51], [0.8, 6.19, 32.51], [-4.23, 11.21, 32.51], [-5.14, 9.07, 30.78], [-0.2, 4.2, 30.73], [-1.14, 6.93, 30.32], [1.71, 8.04, 30.71], [-4.13, 11.23, 29.23], [-6.36, 7.01, 28.97], [1.19, 5.8, 28.78], [-2.98, 8.55, 28.91], [1.77, 8.21, 27.82], [-0.74, 7.34, 27.21], [-1.89, 2.07, 25.81], [-4.96, 8.27, 27.0], [1.32, 5.96, 25.9], [-4.18, 10.73, 26.67]], "largest_force_eV_per_A": 0.04}, "notes_on_the_results": {"warnings": ["Li₂AgSb's bare levels, and so the dipole, are those of its partly filled plane, and may be far from a real surface's. So may the line-up, where the crystals hardly bond.", "In r²SCAN's narrower gaps the two crystals' bands overlap, so charge that passes between them may make the offsets too small.", "The joined cell has rearranged, moving an atom of Li in Li₂AgSb by 3.1 Å, and another search could end elsewhere."]}, "run_times": ["structure search with the learned potential PET-MAD and D3 (182 atoms): 276 s on 16 vCPUs (AMD EPYC).", "r²SCAN+rVV10 potentials and edges of a bulk crystal in our DFT code, 2 runs (2 to 4 atoms): 4 to 6 s each on 16 vCPUs (AMD EPYC).", "HSE06 band edges of a bulk crystal in our DFT code, 2 runs (2 to 4 atoms): 9 to 10 s each on 16 vCPUs (AMD EPYC, Intel Xeon).", "r²SCAN+rVV10 relaxation of a slab in our DFT code, 3 runs (70 to 182 atoms): 38 to 926 s each on 16 vCPUs (Intel Xeon).", "r²SCAN+rVV10 single point of a slab in our DFT code, 3 runs (70 to 182 atoms): 95 to 530 s each on 16 vCPUs (AMD EPYC, Intel Xeon).", "HSE06 band edges of CaS, at listed points and over the zone, in our DFT code (2 atoms): 6 s on 16 vCPUs (Intel Xeon).", "HSE06 band edges of Li₂AgSb, at listed points and over the zone, in our DFT code (4 atoms): 10 s on 16 vCPUs (Intel Xeon)."]}